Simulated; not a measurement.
{"material": "I4/mmm Ba₂HfS₄(110) on P-3m1 Ag₂BaS₂(10-11)", "family": "junctions of semiconductors and insulators", "design": {"substrate": "Ag2BaS2", "film": "Ba2HfS4", "fit": 1}, "method": "One abrupt interface between two stoichiometric slabs in vacuum, at 0 K, with the film strained to the substrate. Indices are on the axes of each space group's standard setting. Each crystal was relaxed beforehand in r²SCAN+rVV10 in VASP. The learned potential PET-MAD ranked its faces and endings, and with D3 chose the arrangement, and but for magnetic metals and some other magnets set the film's thinning and inner displacements and each slab's far face, which DFT holds as they are. r²SCAN+rVV10 in our DFT code (PAW, 480 eV, dipole correction) relaxed up to 6 Å on each side of the interface, and the same atoms of each slab alone, for up to three pairs of endings. The values are those of the pair with the highest work of separation less the cost of its two cuts, which is the potential's less what the bare slabs gain in DFT. Band edges are those of the unstrained bulk crystals in HSE06, plus any spin–orbit shift from r²SCAN in VASP, lined up by the atoms' potentials in each slab's middle, and followed to the interface along any field there.", "check_against_measurements": {"summary": "The valence offsets were compared with published measurements on 103 pairs, whatever face was measured, and the conduction offsets on 40, many of them derived from measured gaps. They were 0.91 and 0.93 eV off (root mean square). Half of the valence offsets were within 0.38 eV, but 19 missed by over 1 eV, and the worst by 3.9 eV. Sorted afterwards, those with a face that is said to be made neutral by a partly filled plane, or with a warning of a field, did no better than predicting no change, and those with a gap of over 6 eV were about 1.2 eV off. The work and the dipole are unchecked. About a fifth of the library was added after this comparison: most of its magnets, ordered alloys and semimetals, every crystal of over 24 atoms, and those with Pr, Nd or a noble gas.", "properties": {"valence offset": {"bar": "missed, with a mean error in a change of 0.92 eV, against a bar of 0.35 and 1.76 for predicting no change", "least_change_taken_as_resolved": "0.95 eV"}, "conduction offset": {"bar": "missed, with a mean error in a change of 0.70 eV, against a bar of 0.35 and 1.42 for predicting no change", "least_change_taken_as_resolved": "0.95 eV"}}}, "known_limit": "Our DFT code often warns that a k-mesh, which is shifted off Γ, lacks the crystal's symmetry. For 107 bulk crystals with that warning, the HSE06 gaps were within 0.1 eV of VASP's. Its effect on the slabs is untested.", "warnings": ["Nothing tests how far the two crystals would react in time, or whether this interface could be grown. Other faces, endings or oxygen contents can give very different values."], "caution": "Some of these results are doubtful; see the notes after them.", "substrate": {"formula": "Ag2BaS2", "space_group": "P-3m1", "lattice_lengths_A": [4.353, 4.353, 7.203], "face": "(10-11)", "cells_in_the_ending": 1, "outer_planes_before_relaxing": "Ag, BaS at 0.8 Å, S at 1.2 Å, Ag at 1.9 Å", "on_the_relaxed_bare_face": "each element's outermost atom lies at a depth of 0.0 Å for S, 0.2 Å for Ag and 0.3 Å for Ba", "hse06_gap_eV": 1.99, "r2scan_rvv10_gap_without_spin_orbit_coupling_eV": 1.36, "spin_orbit_coupling_included": true, "bare_ionisation_energy_eV": 4.83, "bare_electron_affinity_eV": 2.84}, "film": {"formula": "Ba2HfS4", "space_group": "I4/mmm", "lattice_lengths_A": [4.922, 4.922, 15.737], "face": "(110)", "cells_in_the_ending": 1, "outer_planes_before_relaxing": "S, Ba₂HfS₂ at 1.7 Å (the cut goes through a plane of S₂, and leaves it partly filled, with S)", "on_the_relaxed_bare_face": "each element's outermost atom lies at a depth of 0.0 Å for S, 1.4 Å for Hf and 1.7 Å for Ba", "note": "The lattice lengths are the unstrained crystal's, and the bare levels the strained film's.", "hse06_gap_eV": 1.62, "r2scan_rvv10_gap_without_spin_orbit_coupling_eV": 1.15, "spin_orbit_coupling_included": true, "bare_ionisation_energy_eV": 6.32, "bare_electron_affinity_eV": 4.7}, "fit": "2 cells of Ba₂HfS₄(110) on 3 of Ag₂BaS₂(10-11), with [1-1-1] along [2-1-1-3], in 106.2 Å² and 203 atoms; the film is strained by +0.4% and −3.5% in the plane and +1.5% along its normal", "values": {"valence_offset_eV": -0.62, "conduction_offset_eV": -0.98, "work_of_separation_J_per_m2": 0.6, "shortest_distance_across_A": 2.47, "interface_dipole_eV": 0.87, "alignment": "staggered (type II), with the lower conduction edge in Ba₂HfS₄ and the higher valence edge in Ag₂BaS₂"}, "standard_errors": {}, "definitions": {"valence_offset_eV": "The film's valence edge less the substrate's.", "conduction_offset_eV": "The film's conduction edge less the substrate's.", "work_of_separation_J_per_m2": "The energy to part the interface into two relaxed slabs, with the film still strained.", "shortest_distance_across_A": "The shortest distance between an atom of the substrate and one of the film.", "interface_dipole_eV": "How far joining raises the film's levels against the substrate's, from where a common vacuum level puts them."}, "search": ["the learned potential PET-MAD, with D3's dispersion, relaxed 32 placings, and has a work of separation of 0.67 J/m² for this one", "Ag₂BaS₂ ends, before relaxing and in one cell of its face, in Ag, BaS at 0.8 Å, S at 1.2 Å, Ag at 1.9 Å", "Ba₂HfS₄ ends, before relaxing and in one cell of its face, in S, Ba₂HfS₂ at 1.7 Å (the cut goes through a plane of S₂, and leaves it partly filled, with S)"], "other_endings": [], "bonding": "shortest distance across 2.47 Å (Hf–S, the film's atom first); contacts within 1.17 times their covalent radii and 0.7 Å of both atoms' shortest: Hf–S 0.9 per nm² at 2.47 Å, S–Ag 2.8 per nm² at 2.55–2.69 Å, S–Ba 3.8 per nm² at 2.99–3.54 Å, Ba–S 1.9 per nm² at 3.38–3.60 Å", "structure": {"cell_A": [[2.176, 8.13, 0.0], [-13.058, 0.0, 0.0], [0.0, 0.0, 60.48]], "symbols": "Ag S Ba S Ag Ag S Ba S Ag Ag S Ba S Ag Ag S Ba S Ag Ag S Ba S Ag Ag S Ba S Ag Ag S Ba S Ag Ag S Ba S Ag Ag S Ba S Ag Ag S Ba S Ag Ag S Ba S Ag Ag S Ba S Ag Ag S Ba S Ag Ag S Ba S Ag Ag S Ba S Ag Ag S Ba S Ag Ag S Ba S Ag Ag S Ba S Ag Ag S Ba S Ag Ag S Ba S Ag Ag S Ba S Ag S Ba Ba Hf S S S S Ba Ba Hf S S S S Ba Ba Hf S S S S Ba Ba Hf S S S S Ba Ba Hf S S S S Ba Ba Hf S S S S Ba Ba Hf S S S S Ba Ba Hf S S S S Ba Ba Hf S S S S Ba Ba Hf S S S S Ba Ba Hf S S S S Ba Ba Hf S S S S Ba Ba Hf S S S S Ba Ba Hf S S S", "substrate_atoms": 105, "positions_from_the_learned_potential_A": [[-8.71, 2.37, 7.01], [-6.53, 3.65, 6.82], [-8.71, 5.8, 7.08], [-6.53, 7.98, 7.45], [-6.53, 1.09, 8.34], [-6.53, 3.97, 9.42], [-8.71, 5.31, 10.21], [-6.53, 7.5, 10.53], [-6.53, 1.63, 10.84], [-8.71, 2.96, 11.5], [-8.71, 5.7, 12.9], [-6.53, 7.05, 13.62], [-6.53, 1.14, 13.87], [-8.71, 3.35, 14.13], [-6.53, 4.71, 14.84], [-6.53, 7.45, 16.24], [-6.53, 0.67, 16.96], [-8.71, 2.89, 17.21], [-6.53, 5.1, 17.47], [-8.71, 6.45, 18.18], [-6.53, 1.07, 19.58], [-8.71, 2.42, 20.3], [-6.53, 4.63, 20.55], [-8.71, 6.85, 20.81], [-8.71, 0.07, 21.52], [-8.71, 2.81, 22.92], [-6.52, 4.11, 23.51], [-8.7, 6.4, 23.84], [-8.72, 0.44, 24.21], [-6.49, 1.5, 24.93], [-7.46, 3.93, 25.82], [-8.72, 5.81, 26.77], [-6.61, 8.02, 27.51], [-6.68, 2.14, 27.56], [-8.84, 3.78, 28.43], [-4.35, 2.37, 7.01], [-2.18, 3.65, 6.82], [-4.35, 5.8, 7.08], [-2.18, 7.98, 7.45], [-2.18, 1.09, 8.34], [-2.18, 3.97, 9.42], [-4.35, 5.31, 10.21], [-2.18, 7.5, 10.53], [-2.18, 1.63, 10.84], [-4.35, 2.96, 11.5], [-4.35, 5.7, 12.9], [-2.18, 7.05, 13.62], [-2.18, 1.14, 13.87], [-4.35, 3.35, 14.13], [-2.18, 4.71, 14.84], [-2.18, 7.45, 16.24], [-2.18, 0.67, 16.96], [-4.35, 2.89, 17.21], [-2.18, 5.1, 17.47], [-4.35, 6.45, 18.18], [-2.18, 1.07, 19.58], [-4.35, 2.42, 20.3], [-2.18, 4.63, 20.55], [-4.35, 6.85, 20.81], [-4.35, 0.07, 21.52], [-4.35, 2.81, 22.92], [-2.16, 4.14, 23.71], [-4.36, 6.31, 24.0], [-4.3, 0.44, 24.25], [-2.17, 1.77, 24.68], [-2.14, 4.43, 26.53], [-4.11, 6.16, 26.99], [-4.22, 0.16, 27.53], [-1.84, 2.11, 27.99], [-5.14, 4.04, 27.38], [-0.0, 2.37, 7.01], [-10.88, 3.65, 6.82], [-0.0, 5.8, 7.08], [-10.88, 7.98, 7.45], [-10.88, 1.09, 8.34], [-10.88, 3.97, 9.42], [-0.0, 5.31, 10.21], [-10.88, 7.5, 10.53], [-10.88, 1.63, 10.84], [0.0, 2.96, 11.5], [-0.0, 5.7, 12.9], [-10.88, 7.05, 13.62], [-10.88, 1.14, 13.87], [-0.0, 3.35, 14.13], [-10.88, 4.71, 14.84], [-10.88, 7.45, 16.24], [-10.88, 0.67, 16.96], [0.0, 2.89, 17.21], [-10.88, 5.1, 17.47], [0.0, 6.45, 18.18], [-10.88, 1.07, 19.58], [0.0, 2.42, 20.3], [-10.88, 4.63, 20.55], [-0.0, 6.85, 20.81], [0.0, 0.07, 21.52], [-0.0, 2.81, 22.92], [-10.9, 4.14, 23.59], [0.0, 6.34, 23.99], [0.03, 0.49, 24.13], [-10.76, 1.87, 25.03], [-10.95, 4.55, 26.26], [0.04, 5.98, 27.06], [-10.75, 8.12, 27.13], [-10.85, 2.3, 27.66], [0.13, 3.77, 28.43], [-9.3, 7.43, 53.66], [-3.37, 5.9, 51.9], [1.4, 6.31, 51.9], [-2.36, 2.25, 52.21], [-3.49, 0.04, 52.11], [-0.51, 3.91, 52.18], [-0.68, 1.02, 50.54], [-8.81, 7.09, 50.2], [-0.76, 3.8, 48.57], [-3.46, 0.32, 48.56], [-12.52, 0.09, 48.66], [1.2, 6.15, 48.6], [-3.29, 6.15, 48.59], [-8.95, 7.18, 46.85], [-0.8, 1.08, 46.85], [-3.5, 5.88, 45.08], [1.37, 6.45, 45.08], [-2.15, 2.1, 45.08], [-3.73, 0.09, 45.08], [-0.58, 4.11, 45.08], [-0.79, 1.09, 43.32], [-8.96, 7.18, 43.32], [-0.78, 3.85, 41.55], [-3.53, 0.35, 41.55], [-12.49, 0.07, 41.55], [1.17, 6.19, 41.55], [-3.31, 6.14, 41.55], [-8.95, 7.18, 39.78], [-0.8, 1.08, 39.78], [-3.5, 5.88, 38.02], [1.37, 6.45, 38.02], [-2.15, 2.1, 38.02], [-3.73, 0.09, 38.02], [-0.58, 4.11, 38.02], [-0.79, 1.09, 36.25], [-8.96, 7.18, 36.25], [-0.78, 3.82, 34.53], [-3.47, 0.37, 34.6], [-12.55, 0.15, 34.41], [1.21, 6.18, 34.42], [-3.27, 6.16, 34.56], [-8.68, 7.18, 32.97], [-0.74, 1.05, 32.49], [-3.35, 6.0, 31.37], [1.3, 6.4, 31.19], [-2.37, 2.35, 30.46], [-3.59, 0.17, 30.66], [-0.57, 4.06, 30.95], [-9.31, 7.45, 29.64], [-3.86, 3.36, 53.66], [-10.99, 1.84, 51.9], [-6.22, 2.25, 51.9], [-7.8, 6.31, 52.21], [-8.93, 4.1, 52.11], [-5.95, 7.97, 52.18], [-6.12, 5.08, 50.54], [-3.36, 3.02, 50.2], [-6.2, 7.87, 48.57], [-8.9, 4.39, 48.56], [-4.91, 4.16, 48.66], [-6.42, 2.09, 48.6], [-10.91, 2.09, 48.59], [-3.51, 3.12, 46.85], [-6.24, 5.15, 46.85], [-11.12, 1.82, 45.08], [-6.25, 2.38, 45.08], [-7.6, 6.16, 45.08], [-9.17, 4.16, 45.08], [-8.2, 0.04, 45.08], [-6.23, 5.15, 43.32], [-3.52, 3.11, 43.32], [-6.22, 7.91, 41.55], [-8.97, 4.42, 41.55], [-4.87, 4.13, 41.55], [-6.45, 2.13, 41.55], [-10.92, 2.08, 41.55], [-3.51, 3.12, 39.78], [-6.24, 5.15, 39.78], [-11.12, 1.82, 38.02], [-6.25, 2.38, 38.02], [-7.6, 6.16, 38.02], [-9.17, 4.16, 38.02], [-8.2, 0.04, 38.02], [-6.23, 5.15, 36.25], [-3.52, 3.11, 36.25], [-6.18, 7.88, 34.73], [-8.91, 4.42, 34.61], [-4.84, 4.1, 34.42], [-6.44, 2.1, 34.5], [-10.96, 2.14, 34.49], [-3.36, 2.97, 32.83], [-6.13, 5.14, 32.63], [-11.1, 1.94, 31.11], [-6.31, 2.26, 31.21], [-7.73, 6.28, 31.02], [-8.95, 4.11, 30.96], [-5.88, 7.86, 30.57], [-4.17, 3.71, 29.74]], "relaxed_positions_A": [[-8.71, 2.37, 7.01], [-6.53, 3.65, 6.82], [-8.71, 5.8, 7.08], [-6.53, 7.98, 7.45], [-6.53, 1.09, 8.34], [-6.53, 3.97, 9.42], [-8.71, 5.31, 10.21], [-6.53, 7.5, 10.53], [-6.53, 1.63, 10.84], [-8.71, 2.96, 11.5], [-8.71, 5.7, 12.9], [-6.53, 7.05, 13.62], [-6.53, 1.14, 13.87], [-8.71, 3.35, 14.13], [-6.53, 4.71, 14.84], [-6.53, 7.45, 16.24], [-6.53, 0.67, 16.96], [-8.71, 2.89, 17.21], [-6.53, 5.1, 17.47], [-8.71, 6.45, 18.18], [-6.53, 1.07, 19.58], [-8.71, 2.42, 20.3], [-6.53, 4.63, 20.55], [-8.71, 6.85, 20.81], [-8.71, 0.07, 21.52], [-8.71, 2.81, 22.92], [-6.53, 4.09, 23.54], [-8.69, 6.4, 23.82], [-8.72, 0.44, 24.24], [-6.48, 1.55, 24.84], [-7.46, 3.91, 25.86], [-8.68, 5.83, 26.78], [-6.58, 8.05, 27.5], [-6.65, 2.16, 27.59], [-8.79, 3.77, 28.44], [-4.35, 2.37, 7.01], [-2.18, 3.65, 6.82], [-4.35, 5.8, 7.08], [-2.18, 7.98, 7.45], [-2.18, 1.09, 8.34], [-2.18, 3.97, 9.42], [-4.35, 5.31, 10.21], [-2.18, 7.5, 10.53], [-2.18, 1.63, 10.84], [-4.35, 2.96, 11.5], [-4.35, 5.7, 12.9], [-2.18, 7.05, 13.62], [-2.18, 1.14, 13.87], [-4.35, 3.35, 14.13], [-2.18, 4.71, 14.84], [-2.18, 7.45, 16.24], [-2.18, 0.67, 16.96], [-4.35, 2.89, 17.21], [-2.18, 5.1, 17.47], [-4.35, 6.45, 18.18], [-2.18, 1.07, 19.58], [-4.35, 2.42, 20.3], [-2.18, 4.63, 20.55], [-4.35, 6.85, 20.81], [-4.35, 0.07, 21.52], [-4.35, 2.81, 22.92], [-2.18, 4.13, 23.78], [-4.38, 6.31, 24.02], [-4.32, 0.4, 24.25], [-2.16, 1.68, 24.41], [-2.13, 4.49, 26.51], [-4.07, 6.18, 27.06], [-4.2, 0.22, 27.48], [-1.8, 2.1, 28.08], [-5.09, 4.04, 27.34], [-0.0, 2.37, 7.01], [-10.88, 3.65, 6.82], [-0.0, 5.8, 7.08], [-10.88, 7.98, 7.45], [-10.88, 1.09, 8.34], [-10.88, 3.97, 9.42], [-0.0, 5.31, 10.21], [-10.88, 7.5, 10.53], [-10.88, 1.63, 10.84], [0.0, 2.96, 11.5], [0.0, 5.7, 12.9], [-10.88, 7.05, 13.62], [-10.88, 1.14, 13.87], [0.0, 3.35, 14.13], [-10.88, 4.71, 14.84], [-10.88, 7.45, 16.24], [-10.88, 0.67, 16.96], [0.0, 2.89, 17.21], [-10.88, 5.1, 17.47], [0.0, 6.45, 18.18], [-10.88, 1.07, 19.58], [0.0, 2.42, 20.3], [-10.88, 4.63, 20.55], [0.0, 6.85, 20.81], [0.0, 0.07, 21.52], [0.0, 2.81, 22.92], [-10.9, 4.13, 23.62], [0.01, 6.31, 23.97], [0.05, 0.47, 24.11], [-10.67, 1.95, 25.07], [-10.92, 4.59, 26.32], [0.07, 6.01, 27.1], [-10.74, 8.17, 27.09], [-10.85, 2.32, 27.7], [0.11, 3.81, 28.4], [-9.34, 7.46, 53.66], [-3.41, 5.93, 51.9], [1.36, 6.34, 51.9], [-2.4, 2.28, 52.2], [-3.53, 0.07, 52.11], [-0.55, 3.93, 52.18], [-0.72, 1.05, 50.54], [-8.85, 7.12, 50.2], [-0.8, 3.83, 48.57], [-3.5, 0.35, 48.56], [-12.56, 0.12, 48.65], [1.16, 6.18, 48.59], [-3.33, 6.18, 48.59], [-8.99, 7.21, 46.85], [-0.84, 1.11, 46.85], [-3.54, 5.91, 45.08], [1.33, 6.48, 45.08], [-2.19, 2.13, 45.08], [-3.77, 0.12, 45.08], [-0.62, 4.14, 45.08], [-0.83, 1.12, 43.31], [-9.0, 7.21, 43.32], [-0.82, 3.88, 41.55], [-3.57, 0.38, 41.55], [-12.53, 0.09, 41.55], [1.13, 6.22, 41.55], [-3.34, 6.17, 41.55], [-8.99, 7.21, 39.78], [-0.84, 1.11, 39.78], [-3.54, 5.91, 38.01], [1.33, 6.48, 38.02], [-2.19, 2.13, 38.01], [-3.77, 0.12, 38.01], [-0.62, 4.14, 38.01], [-0.83, 1.12, 36.25], [-9.0, 7.21, 36.25], [-0.82, 3.86, 34.5], [-3.5, 0.4, 34.55], [-12.58, 0.18, 34.4], [1.17, 6.21, 34.43], [-3.32, 6.2, 34.57], [-8.79, 7.19, 32.93], [-0.78, 1.11, 32.52], [-3.41, 6.04, 31.35], [1.25, 6.46, 31.14], [-2.37, 2.37, 30.48], [-3.62, 0.19, 30.73], [-0.58, 4.1, 30.99], [-9.34, 7.45, 29.63], [-3.9, 3.39, 53.66], [-11.03, 1.87, 51.9], [-6.26, 2.28, 51.9], [-7.84, 6.34, 52.2], [-8.97, 4.13, 52.11], [-5.99, 8.0, 52.18], [-6.16, 5.11, 50.54], [-3.4, 3.05, 50.2], [-6.24, 7.9, 48.57], [-8.94, 4.42, 48.56], [-4.95, 4.19, 48.65], [-6.46, 2.12, 48.59], [-10.95, 2.12, 48.59], [-3.55, 3.15, 46.85], [-6.28, 5.18, 46.85], [-11.16, 1.84, 45.08], [-6.29, 2.41, 45.08], [-7.63, 6.19, 45.08], [-9.21, 4.19, 45.08], [-8.24, 0.07, 45.08], [-6.27, 5.18, 43.31], [-3.56, 3.14, 43.32], [-6.26, 7.94, 41.55], [-9.01, 4.45, 41.55], [-4.91, 4.16, 41.55], [-6.49, 2.16, 41.55], [-10.96, 2.1, 41.55], [-3.55, 3.15, 39.78], [-6.28, 5.18, 39.78], [-11.16, 1.84, 38.01], [-6.29, 2.41, 38.02], [-7.63, 6.19, 38.01], [-9.21, 4.19, 38.01], [-8.24, 0.07, 38.01], [-6.27, 5.18, 36.25], [-3.56, 3.14, 36.25], [-6.24, 7.91, 34.68], [-8.94, 4.44, 34.6], [-4.88, 4.13, 34.41], [-6.47, 2.12, 34.5], [-10.97, 2.15, 34.5], [-3.42, 3.04, 32.83], [-6.19, 5.17, 32.65], [-11.13, 1.97, 31.05], [-6.33, 2.28, 31.18], [-7.77, 6.3, 31.01], [-8.95, 4.11, 30.95], [-5.94, 7.91, 30.63], [-4.17, 3.72, 29.74]], "largest_force_eV_per_A": 0.052}, "notes_on_the_results": {"warnings": ["Ba₂HfS₄'s bare levels, and so the dipole, are those of its partly filled plane, and may be far from a real surface's. So may the line-up, where the crystals hardly bond.", "The joined cell has rearranged, moving an atom of Ag in Ag₂BaS₂ by 1.2 Å, and another search could end elsewhere.", "The crystals have begun to react or mix, and the values include that. These atoms have lost at least half of their shortest bonds to their own crystal, and are bonded to the other: 1 S of Ag₂BaS₂ (from Ag to Hf)."]}, "run_times": ["structure search with the learned potential PET-MAD and D3 (203 atoms): 497 s on 16 vCPUs (AMD EPYC).", "r²SCAN+rVV10 potentials and edges of a bulk crystal in our DFT code, 2 runs (5 to 7 atoms): 6 to 10 s each on 16 vCPUs (AMD EPYC).", "HSE06 band edges of a bulk crystal in our DFT code, 2 runs (5 to 7 atoms): 7 to 9 s each on 16 vCPUs (AMD EPYC).", "r²SCAN+rVV10 relaxation of a slab in our DFT code, 3 runs (98 to 203 atoms): 160 to 913 s each on 16 vCPUs (AMD EPYC, Intel Xeon).", "r²SCAN+rVV10 single point of a slab in our DFT code (203 atoms): 381 s on 60 vCPUs (AMD EPYC).", "r²SCAN+rVV10 single point of a slab in our DFT code, 2 runs (98 to 105 atoms): 98 to 116 s each on 16 vCPUs (AMD EPYC, Intel Xeon)."]}